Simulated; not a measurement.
{"material": "Fd-3m TiW(111) [bcc (111)] on R3m InGaZnO₄(11-20)", "family": "metals on semiconductors and insulators", "design": {"substrate": "InGaZnO4", "film": "TiW", "fit": 1}, "method": "One abrupt interface between two stoichiometric slabs in vacuum, at 0 K, with the film strained to the substrate. Indices are on the axes of each space group's standard setting. Each crystal was relaxed beforehand in r²SCAN+rVV10 in VASP. The learned potential PET-MAD ranked its faces and endings, and with D3 chose the arrangement, and but for magnetic metals and some other magnets set the film's thinning and inner displacements and each slab's far face, which DFT holds as they are. r²SCAN+rVV10 in our DFT code (PAW, 480 eV, dipole correction) relaxed up to 6 Å on each side of the interface, and the same atoms of each slab alone, for up to three pairs of endings. The values are those of the pair with the highest work of separation less the cost of its two cuts, which is the potential's less what the bare slabs gain in DFT. Band edges are those of the unstrained bulk crystals in HSE06, plus any spin–orbit shift from r²SCAN in VASP, lined up by the atoms' potentials in each slab's middle, and followed to the interface along any field there.", "check_against_measurements": {"summary": "The barriers were compared with published measurements on 249 pairs, whatever face was measured and with a pair's two barriers related by its measured gap, and were 0.45 eV off for electrons and 0.53 for holes (root mean square), with the largest misses on wide gaps. Their differences between two substrates under one metal beat predicting none, though for electrons only narrowly without the gaps of over 5 eV, but those between two metals on one substrate didn't: they were 0.44 eV off against 0.38, though 70% of those measured at 0.2 eV or more had the right sign. The works were compared with those of 62 pairs, mostly from liquid drops on ceramics or glass and then raised by 28% (the median by which the solid metals' calculated surface energies exceed their liquids' measured surface tensions), and were 0.76 J/m² too high on average, most of all on nitrides, SiC and diamond, and their differences were worse than predicting none (1.04 against 0.54 J/m²). The dipole is unchecked. Where two metals' barriers were calculated to differ by 0.65 eV or more, the measured difference was typically a third of that, so a ranking of metals is the calculation's, and may not hold in real contacts. The 25 electron barriers that were calculated at 0.6 eV or less, with 1.5 eV or more for holes, were 0.5 eV too low on average. About a fifth of the library was added after this comparison: most of its magnets, ordered alloys and semimetals, every crystal of over 24 atoms, and those with Pr, Nd or a noble gas. Eleven electron barriers with those metals, seven of them Cr's, were then 0.77 eV off, or 0.43 without Cr on BN, which was 2.2 eV too low. Three more were stopped unfinished.", "properties": {"electron barrier": {"bar": "missed, with an error in a change of substrate of 0.63 eV, against a bar of 0.40 and 1.31 for predicting no change", "least_change_taken_as_resolved": "0.65 eV"}, "hole barrier": {"bar": "missed, with an error in a change of substrate of 0.80 eV, against a bar of 0.40 and 1.71 for predicting no change", "least_change_taken_as_resolved": "0.8 eV"}}, "failed": {"a barrier's change between two metals on one substrate": "an error of 0.44 eV, against a bar of 0.40 and 0.38 for predicting no change", "work of separation": "an error in a change of 1.04 J/m², against a bar of 0.45 and 0.54 for predicting no change"}}, "known_limit": "Against measurements of liquid metals on crystals with a gap, this method's works of separation did worse than predicting no change. They are those of ideal, clean faces, and can be many times the measured ones, above all on diamond, SiC and nitrides. Our DFT code often warns that a k-mesh, which is shifted off Γ, lacks the crystal's symmetry. For 107 bulk crystals with that warning, the HSE06 gaps were within 0.1 eV of VASP's. Its effect on the slabs is untested.", "warnings": ["Under this face, TiW's ordered cell has planes with unlike shares of Ti and W, where a random alloy's are alike. So its bare levels and the values belong to this ordering and ending, and needn't be the alloy's.", "InGaZnO₄ is a small ordered cell, which stands for a crystal whose mixed atoms are usually disordered. Its gap and band edges may differ from a random one's by a few tenths of an eV.", "TiW is a small ordered cell, which stands for a crystal whose mixed atoms are usually disordered.", "Nothing tests how far the two crystals would react in time, or whether this interface could be grown. Other faces, endings or oxygen contents can give very different values."], "caution": "Some of these results are doubtful; see the notes after them.", "substrate": {"formula": "InGaZnO4", "space_group": "R3m", "lattice_lengths_A": [3.31, 3.31, 25.721], "face": "(11-20)", "cells_in_the_ending": 1, "outer_planes_before_relaxing": "InGaZnO₄, InGaZnO₄ at 1.7 Å", "on_the_relaxed_bare_face": "each element's outermost atom lies at a depth of 0.0 Å for O, 0.3 Å for In, 0.3 Å for Ga and 0.4 Å for Zn", "hse06_gap_eV": 2.99, "r2scan_rvv10_gap_without_spin_orbit_coupling_eV": 1.71, "spin_orbit_coupling_included": true, "bare_ionisation_energy_eV": 7.15, "bare_electron_affinity_eV": 4.16}, "film": {"formula": "TiW", "space_group": "Fd-3m", "lattice_lengths_A": [6.341, 6.341, 6.341], "face": "(111)", "cells_in_the_ending": 1, "outer_planes_before_relaxing": "Ti, W at 0.9 Å, W at 1.8 Å, Ti at 2.7 Å", "on_the_relaxed_bare_face": "each element's outermost atom lies at a depth of 0.0 Å for Ti and 1.0 Å for W", "note": "The lattice lengths are the unstrained crystal's, and the bare levels the strained film's.", "bare_work_function_eV": 3.29}, "fit": "6 cells of TiW(111) on 2 of InGaZnO₄(11-20), with [01-1] along [1-10-1], in 98.3 Å² and 250 atoms; the film is strained by −1.4% and −4.6% in the plane and +3.3% along its normal", "values": {"electron_barrier_eV": -0.09, "hole_barrier_eV": 3.08, "work_of_separation_J_per_m2": 3.42, "shortest_distance_across_A": 1.87, "interface_dipole_eV": -0.78}, "standard_errors": {"work_of_separation_J_per_m2": 0.1, "electron_barrier_eV": 0.21, "hole_barrier_eV": 0.21, "interface_dipole_eV": 0.2, "shortest_distance_across_A": 0.02}, "definitions": {"electron_barrier_eV": "The substrate's conduction edge less the Fermi level.", "hole_barrier_eV": "The Fermi level less the substrate's valence edge.", "work_of_separation_J_per_m2": "The energy to part the interface into two relaxed slabs, with the film still strained.", "shortest_distance_across_A": "The shortest distance between an atom of the substrate and one of the film.", "interface_dipole_eV": "How far joining raises the film's levels against the substrate's, from where a common vacuum level puts them.", "standard_errors": "Rough allowances for tied endings, a field in a slab, charge in r²SCAN's bands or a semimetal's gap on the k-mesh. They aren't statistical, and leave out the method's own error."}, "search": ["the learned potential PET-MAD, with D3's dispersion, relaxed 48 placings of 3 pairs of endings, and has a work of separation of 3.57 J/m² for this one", "InGaZnO₄ ends, before relaxing and in one cell of its face, in InGaZnO₄, InGaZnO₄ at 1.7 Å", "TiW ends, before relaxing and in one cell of its face, in Ti, W at 0.9 Å, W at 1.8 Å, Ti at 2.7 Å", "TiW's indices are on its ordered cell's axes, and its (111) is the (111) face of its parent bcc"], "other_endings": ["in the same DFT with TiW ending in Ti, Ti at 0.9 Å, W at 1.8 Å, W at 2.7 Å, which ranks 0.10 J/m² behind: electron barrier 0.03 eV, hole barrier 2.96 eV, dipole −0.72 eV and work of separation 3.61 J/m², with a bare work function of 3.47 eV for TiW and Ti–O nearest across (its joined cell's furthest atom, of Ga, moved 1.91 Å; less sure, for charge in r²SCAN's own bands, a rearranged joined cell and the start of a reaction or of mixing)", "in the same DFT with TiW ending in W, W at 0.9 Å, Ti at 1.8 Å, Ti at 2.7 Å, which ranks 0.90 J/m² behind: electron barrier 0.01 eV, hole barrier 2.98 eV, dipole +0.15 eV and work of separation 2.93 J/m², with a bare work function of 4.31 eV for TiW and W–O nearest across (its joined cell's furthest atom, of O, moved 0.98 Å; less sure, for charge in r²SCAN's own bands and the start of a reaction or of mixing)", "another pair of endings ties with the first, in this ranking or in the potential's alone, so its values could have come first"], "bonding": "shortest distance across 1.87 Å (Ti–O, the film's atom first); contacts within 1.17 times their covalent radii and 0.7 Å of both atoms' shortest: Ti–O 9.2 per nm² at 1.87–2.05 Å, W–O 3.1 per nm² at 2.07–2.15 Å, W–Ga 2.0 per nm² at 2.65–2.93 Å, W–Zn 3.1 per nm² at 2.79–3.11 Å, W–In 1.0 per nm² at 2.86 Å", "structure": {"cell_A": [[1.911, 8.574, 0.0], [-11.466, 0.0, 0.0], [0.0, 0.0, 46.08]], "symbols": "Zn In Ga O O O O Zn In Ga O O O O Zn In Ga O O O O Zn In Ga O O O O Zn In Ga O O O O Zn In Ga O O O O Zn In Ga O O O O Zn In Ga O O O O Zn In Ga O O O O Zn In Ga O O O O Zn In Ga O O O O Zn In Ga O O O O Zn In Ga O O O O Zn In Ga O O O O Zn In Ga O O O O Zn In Ga O O O O Zn In Ga O O O O Zn In Ga O O O O Zn In Ga O O O O Zn In Ga O O O O Zn In Ga O O O O Zn In Ga O O O O Ti W W Ti Ti W W Ti Ti W W Ti Ti W W Ti Ti W W Ti Ti W W Ti Ti W W Ti Ti W W Ti Ti W W Ti Ti W W Ti Ti W W Ti Ti W W Ti Ti W W Ti Ti W W Ti Ti W W Ti Ti W W Ti Ti W W Ti Ti W W Ti Ti W W Ti Ti W W Ti Ti W W Ti Ti W W Ti Ti W W Ti Ti W W Ti", "substrate_atoms": 154, "positions_from_the_learned_potential_A": [[-11.1, 0.28, 7.22], [-3.8, 3.44, 7.11], [-2.1, 6.02, 7.12], [-3.95, 5.73, 6.99], [-1.9, 7.83, 6.88], [-1.84, 4.18, 6.85], [0.31, 2.14, 6.96], [-0.9, 8.57, 8.5], [-0.93, 3.05, 8.52], [0.92, 6.09, 8.6], [-0.96, 6.1, 8.66], [1.03, 8.07, 8.49], [-4.85, 4.14, 8.83], [-2.82, 2.0, 8.52], [-9.53, 8.55, 10.27], [-3.82, 2.96, 10.28], [-1.92, 6.05, 10.28], [-3.82, 6.18, 10.26], [-1.86, 8.07, 10.21], [-1.95, 4.1, 10.24], [-0.02, 1.94, 10.25], [-2.87, 0.01, 11.9], [-0.96, 3.03, 11.9], [0.96, 6.06, 11.9], [-0.96, 6.07, 11.9], [0.96, 8.02, 11.9], [-4.78, 4.11, 11.9], [-2.87, 1.97, 11.9], [-0.0, 0.01, 13.56], [-3.82, 3.03, 13.56], [-1.91, 6.06, 13.56], [-3.82, 6.07, 13.56], [-1.91, 8.02, 13.56], [-1.91, 4.11, 13.56], [0.0, 1.97, 13.56], [-2.87, 0.01, 15.21], [-0.96, 3.03, 15.21], [0.96, 6.06, 15.21], [-0.96, 6.07, 15.21], [0.96, 8.02, 15.21], [-4.78, 4.11, 15.21], [-2.87, 1.97, 15.21], [-0.0, 0.01, 16.87], [-3.82, 3.03, 16.87], [-1.91, 6.06, 16.87], [-3.82, 6.07, 16.87], [-1.91, 8.02, 16.87], [-1.91, 4.11, 16.87], [0.0, 1.97, 16.87], [-2.87, 0.01, 18.52], [-0.96, 3.03, 18.52], [0.96, 6.06, 18.52], [-0.96, 6.07, 18.52], [0.96, 8.02, 18.52], [-4.78, 4.11, 18.52], [-2.87, 1.97, 18.52], [1.88, 8.47, 20.28], [-3.83, 3.03, 20.14], [-1.88, 6.05, 20.17], [-3.79, 6.09, 20.17], [-1.87, 8.03, 20.19], [-1.93, 4.09, 20.15], [-0.01, 1.89, 20.23], [-0.8, 8.56, 21.74], [-1.05, 2.96, 21.74], [1.02, 5.93, 21.88], [-0.89, 6.06, 21.78], [1.03, 7.88, 22.11], [-4.81, 4.12, 21.79], [-2.93, 1.96, 21.85], [1.28, 7.6, 24.16], [-3.92, 3.12, 23.47], [-1.68, 6.01, 23.53], [-3.71, 6.14, 23.37], [-1.8, 8.08, 23.36], [-1.97, 4.13, 23.22], [-0.61, 2.07, 24.21], [-5.37, 0.28, 7.22], [-9.53, 3.44, 7.11], [-7.84, 6.02, 7.12], [-9.68, 5.73, 6.99], [-7.63, 7.83, 6.88], [-7.58, 4.18, 6.85], [-5.42, 2.14, 6.96], [-6.64, 8.57, 8.5], [-6.66, 3.05, 8.52], [-4.81, 6.09, 8.6], [-6.7, 6.1, 8.66], [-4.71, 8.07, 8.49], [0.88, 4.14, 8.83], [-8.55, 2.0, 8.52], [-3.8, 8.55, 10.27], [-9.55, 2.96, 10.28], [-7.65, 6.05, 10.28], [-9.55, 6.18, 10.26], [-7.6, 8.07, 10.21], [-7.68, 4.1, 10.24], [-5.75, 1.94, 10.25], [-8.6, 0.01, 11.9], [-6.69, 3.03, 11.9], [-4.78, 6.06, 11.9], [-6.69, 6.07, 11.9], [-4.78, 8.02, 11.9], [-10.51, 4.11, 11.9], [-8.6, 1.97, 11.9], [-5.73, 0.01, 13.56], [-9.55, 3.03, 13.56], [-7.64, 6.06, 13.56], [-9.55, 6.07, 13.56], [-7.64, 8.02, 13.56], [-7.64, 4.11, 13.56], [-5.73, 1.97, 13.56], [-8.6, 0.01, 15.21], [-6.69, 3.03, 15.21], [-4.78, 6.06, 15.21], [-6.69, 6.07, 15.21], [-4.78, 8.02, 15.21], [-10.51, 4.11, 15.21], [-8.6, 1.97, 15.21], [-5.73, 0.01, 16.87], [-9.55, 3.03, 16.87], [-7.64, 6.06, 16.87], [-9.55, 6.07, 16.87], [-7.64, 8.02, 16.87], [-7.64, 4.11, 16.87], [-5.73, 1.97, 16.87], [-8.6, 0.01, 18.52], [-6.69, 3.03, 18.52], [-4.78, 6.06, 18.52], [-6.69, 6.07, 18.52], [-4.78, 8.02, 18.52], [-10.51, 4.11, 18.52], [-8.6, 1.97, 18.52], [-3.77, 8.57, 20.14], [-9.58, 3.05, 20.16], [-7.63, 6.09, 20.19], [-9.56, 6.06, 20.21], [-7.63, 8.04, 20.2], [-7.66, 4.16, 20.17], [-5.74, 1.97, 20.15], [-8.47, 0.23, 21.65], [-6.68, 3.09, 21.71], [-4.74, 6.09, 21.78], [-6.64, 6.06, 21.87], [-4.75, 8.08, 21.83], [0.84, 3.97, 21.92], [-8.57, 2.16, 21.86], [-3.81, 8.49, 23.54], [-9.87, 2.85, 23.61], [-7.27, 6.67, 23.54], [-9.03, 5.76, 23.23], [-7.74, 8.51, 23.23], [-7.36, 3.74, 25.05], [-5.87, 1.93, 23.27], [-0.86, 7.8, 39.23], [-3.51, 1.62, 38.19], [-1.06, 1.15, 37.46], [-0.84, 7.82, 36.45], [-3.49, 1.63, 35.48], [-1.04, 1.16, 34.55], [-0.83, 7.83, 33.62], [-3.48, 1.64, 32.67], [-1.04, 1.16, 31.73], [-0.83, 7.83, 30.78], [-3.46, 1.64, 29.85], [-1.03, 1.17, 28.88], [-0.79, 7.86, 27.92], [-3.41, 1.63, 27.01], [-0.97, 1.18, 26.03], [-1.55, 3.62, 25.01], [-10.09, 0.65, 39.23], [0.63, 3.05, 38.19], [-8.38, 2.58, 37.46], [-10.08, 0.67, 36.45], [0.65, 3.06, 35.48], [-8.37, 2.59, 34.55], [-10.06, 0.68, 33.62], [0.66, 3.06, 32.67], [-8.37, 2.59, 31.73], [-10.06, 0.68, 30.78], [0.65, 3.08, 29.83], [-8.4, 2.6, 28.92], [-10.09, 0.67, 27.92], [0.63, 3.16, 27.03], [-8.54, 2.5, 26.19], [-8.9, 5.09, 25.03], [-5.95, 2.08, 39.23], [-6.7, 4.48, 38.19], [-4.24, 4.01, 37.46], [-5.94, 2.1, 36.45], [-6.67, 4.49, 35.48], [-4.23, 4.02, 34.55], [-5.92, 2.11, 33.62], [-6.67, 4.49, 32.67], [-4.23, 4.02, 31.73], [-5.92, 2.11, 30.78], [-6.66, 4.48, 29.85], [-4.2, 4.01, 28.93], [-5.95, 2.12, 27.98], [-6.64, 4.45, 26.96], [-4.15, 3.96, 26.22], [-4.6, 6.27, 25.06], [-1.81, 3.51, 39.23], [-2.56, 5.9, 38.19], [-0.1, 5.43, 37.46], [-1.8, 3.53, 36.45], [-2.53, 5.92, 35.48], [-0.09, 5.44, 34.55], [-1.78, 3.54, 33.62], [-2.53, 5.92, 32.67], [-0.08, 5.45, 31.73], [-1.78, 3.54, 30.78], [-2.51, 5.92, 29.85], [-0.07, 5.48, 28.86], [-1.74, 3.55, 27.91], [-2.48, 5.94, 27.01], [-0.1, 5.58, 25.98], [-1.16, 8.09, 25.1], [-9.14, 4.94, 39.23], [1.59, 7.33, 38.19], [-7.43, 6.86, 37.46], [-9.12, 4.96, 36.45], [1.61, 7.35, 35.48], [-7.41, 6.87, 34.55], [-9.11, 4.97, 33.62], [1.61, 7.35, 32.67], [-7.41, 6.87, 31.73], [-9.11, 4.97, 30.78], [1.62, 7.36, 29.83], [-7.39, 6.86, 28.94], [-9.1, 5.01, 27.92], [-9.82, 7.38, 26.9], [-7.29, 6.85, 26.2], [-9.84, 0.44, 25.02], [-5.0, 6.37, 39.23], [-7.65, 0.19, 38.19], [-3.29, 8.29, 37.46], [-4.98, 6.39, 36.45], [-7.63, 0.2, 35.48], [-3.27, 8.3, 34.55], [-4.97, 6.4, 33.62], [-7.62, 0.21, 32.67], [-3.27, 8.3, 31.73], [-4.97, 6.4, 30.78], [-7.64, 0.21, 29.87], [-3.26, 8.31, 28.97], [-4.94, 6.38, 27.97], [-7.66, 0.22, 27.08], [-3.36, 8.34, 26.33], [-6.06, 2.21, 25.13]], "relaxed_positions_A": [[-11.1, 0.28, 7.22], [-3.8, 3.44, 7.11], [-2.1, 6.02, 7.12], [-3.95, 5.73, 6.99], [-1.9, 7.83, 6.88], [-1.84, 4.18, 6.85], [0.31, 2.14, 6.96], [-0.9, 8.57, 8.5], [-0.93, 3.05, 8.52], [0.92, 6.09, 8.6], [-0.96, 6.1, 8.66], [1.03, 8.07, 8.49], [-4.85, 4.14, 8.83], [-2.82, 2.0, 8.52], [-9.53, 8.55, 10.27], [-3.82, 2.96, 10.28], [-1.92, 6.05, 10.28], [-3.82, 6.18, 10.26], [-1.86, 8.07, 10.21], [-1.95, 4.1, 10.24], [-0.02, 1.94, 10.25], [-2.87, 0.01, 11.9], [-0.96, 3.03, 11.9], [0.96, 6.06, 11.9], [-0.96, 6.07, 11.9], [0.96, 8.02, 11.9], [-4.78, 4.11, 11.9], [-2.87, 1.97, 11.9], [0.0, 0.01, 13.56], [-3.82, 3.03, 13.56], [-1.91, 6.06, 13.56], [-3.82, 6.07, 13.56], [-1.91, 8.02, 13.56], [-1.91, 4.11, 13.56], [0.0, 1.97, 13.56], [-2.87, 0.01, 15.21], [-0.96, 3.03, 15.21], [0.96, 6.06, 15.21], [-0.96, 6.07, 15.21], [0.96, 8.02, 15.21], [-4.78, 4.11, 15.21], [-2.87, 1.97, 15.21], [0.0, 0.01, 16.87], [-3.82, 3.03, 16.87], [-1.91, 6.06, 16.87], [-3.82, 6.07, 16.87], [-1.91, 8.02, 16.87], [-1.91, 4.11, 16.87], [0.0, 1.97, 16.87], [-2.87, 0.01, 18.52], [-0.96, 3.03, 18.52], [0.96, 6.06, 18.52], [-0.96, 6.07, 18.52], [0.96, 8.02, 18.52], [-4.78, 4.11, 18.52], [-2.87, 1.97, 18.52], [1.89, 8.48, 20.29], [-3.83, 3.02, 20.16], [-1.89, 6.04, 20.18], [-3.8, 6.09, 20.16], [-1.89, 8.02, 20.17], [-1.92, 4.08, 20.15], [-0.02, 1.9, 20.21], [-0.82, 8.56, 21.74], [-1.05, 2.92, 21.78], [1.01, 5.92, 21.86], [-0.89, 6.06, 21.77], [1.03, 7.88, 22.06], [-4.81, 4.13, 21.78], [-2.94, 1.95, 21.85], [1.31, 7.63, 24.09], [-3.93, 3.17, 23.51], [-1.66, 6.01, 23.56], [-3.73, 6.16, 23.37], [-1.78, 8.08, 23.35], [-1.98, 4.13, 23.2], [-0.55, 2.1, 24.13], [-5.37, 0.28, 7.22], [-9.53, 3.44, 7.11], [-7.84, 6.02, 7.12], [-9.68, 5.73, 6.99], [-7.63, 7.83, 6.88], [-7.58, 4.18, 6.85], [-5.42, 2.14, 6.96], [-6.64, 8.57, 8.5], [-6.66, 3.05, 8.52], [-4.81, 6.09, 8.6], [-6.7, 6.1, 8.66], [-4.71, 8.07, 8.49], [0.88, 4.14, 8.83], [-8.55, 2.0, 8.52], [-3.8, 8.55, 10.27], [-9.55, 2.96, 10.28], [-7.65, 6.05, 10.28], [-9.55, 6.18, 10.26], [-7.6, 8.07, 10.21], [-7.68, 4.1, 10.24], [-5.75, 1.94, 10.25], [-8.6, 0.01, 11.9], [-6.69, 3.03, 11.9], [-4.78, 6.06, 11.9], [-6.69, 6.07, 11.9], [-4.78, 8.02, 11.9], [-10.51, 4.11, 11.9], [-8.6, 1.97, 11.9], [-5.73, 0.01, 13.56], [-9.55, 3.03, 13.56], [-7.64, 6.06, 13.56], [-9.55, 6.07, 13.56], [-7.64, 8.02, 13.56], [-7.64, 4.11, 13.56], [-5.73, 1.97, 13.56], [-8.6, 0.01, 15.21], [-6.69, 3.03, 15.21], [-4.78, 6.06, 15.21], [-6.69, 6.07, 15.21], [-4.78, 8.02, 15.21], [-10.51, 4.11, 15.21], [-8.6, 1.97, 15.21], [-5.73, 0.01, 16.87], [-9.55, 3.03, 16.87], [-7.64, 6.06, 16.87], [-9.55, 6.07, 16.87], [-7.64, 8.02, 16.87], [-7.64, 4.11, 16.87], [-5.73, 1.97, 16.87], [-8.6, 0.01, 18.52], [-6.69, 3.03, 18.52], [-4.78, 6.06, 18.52], [-6.69, 6.07, 18.52], [-4.78, 8.02, 18.52], [-10.51, 4.11, 18.52], [-8.6, 1.97, 18.52], [-3.78, 8.58, 20.17], [-9.58, 3.05, 20.17], [-7.63, 6.08, 20.21], [-9.56, 6.05, 20.19], [-7.63, 8.03, 20.19], [-7.66, 4.15, 20.16], [-5.74, 1.97, 20.14], [-8.49, 0.21, 21.68], [-6.69, 3.08, 21.72], [-4.74, 6.1, 21.79], [-6.65, 6.07, 21.87], [-4.76, 8.08, 21.84], [0.84, 3.95, 21.9], [-8.58, 2.15, 21.83], [-3.79, 8.5, 23.59], [-9.87, 2.84, 23.61], [-7.3, 6.67, 23.56], [-9.07, 5.75, 23.23], [-7.82, 8.5, 23.2], [-7.33, 3.77, 25.07], [-5.88, 1.94, 23.27], [-0.85, 7.82, 39.25], [-3.51, 1.64, 38.21], [-1.05, 1.17, 37.47], [-0.84, 7.83, 36.46], [-3.48, 1.65, 35.5], [-1.04, 1.18, 34.56], [-0.83, 7.85, 33.64], [-3.48, 1.65, 32.69], [-1.04, 1.18, 31.74], [-0.82, 7.85, 30.79], [-3.45, 1.64, 29.86], [-1.02, 1.19, 28.9], [-0.8, 7.92, 27.93], [-3.4, 1.68, 26.98], [-0.97, 1.2, 26.01], [-1.51, 3.63, 25.01], [-10.09, 0.67, 39.25], [0.63, 3.06, 38.21], [-8.38, 2.59, 37.47], [-10.07, 0.69, 36.46], [0.66, 3.08, 35.5], [-8.36, 2.6, 34.56], [-10.06, 0.7, 33.64], [0.66, 3.08, 32.69], [-8.36, 2.61, 31.74], [-10.06, 0.7, 30.79], [0.65, 3.1, 29.85], [-8.4, 2.6, 28.94], [-10.09, 0.68, 27.92], [0.64, 3.19, 27.01], [-8.54, 2.52, 26.19], [-8.91, 5.09, 25.04], [-5.95, 2.1, 39.25], [-6.69, 4.49, 38.21], [-4.24, 4.02, 37.47], [-5.93, 2.12, 36.46], [-6.67, 4.51, 35.5], [-4.22, 4.03, 34.56], [-5.92, 2.13, 33.64], [-6.66, 4.51, 32.69], [-4.22, 4.04, 31.74], [-5.92, 2.13, 30.79], [-6.66, 4.5, 29.86], [-4.21, 4.03, 28.96], [-5.95, 2.15, 27.97], [-6.63, 4.48, 26.98], [-4.13, 3.99, 26.25], [-4.61, 6.32, 25.08], [-1.81, 3.53, 39.25], [-2.55, 5.92, 38.21], [-0.1, 5.45, 37.47], [-1.79, 3.55, 36.46], [-2.53, 5.94, 35.5], [-0.08, 5.46, 34.56], [-1.78, 3.56, 33.64], [-2.52, 5.94, 32.69], [-0.08, 5.46, 31.74], [-1.78, 3.56, 30.79], [-2.51, 5.94, 29.86], [-0.05, 5.51, 28.89], [-1.73, 3.58, 27.92], [-2.46, 5.96, 26.99], [-0.08, 5.61, 26.0], [-1.12, 8.09, 25.11], [-9.14, 4.96, 39.25], [1.59, 7.35, 38.21], [-7.42, 6.88, 37.47], [-9.12, 4.98, 36.46], [1.61, 7.36, 35.5], [-7.41, 6.89, 34.56], [-9.11, 4.99, 33.64], [1.62, 7.37, 32.69], [-7.41, 6.89, 31.74], [-9.11, 4.99, 30.79], [1.63, 7.38, 29.84], [-7.37, 6.88, 28.97], [-9.08, 5.03, 27.94], [-9.82, 7.41, 26.88], [-7.28, 6.84, 26.2], [-9.85, 0.41, 25.02], [-4.99, 6.39, 39.25], [-7.65, 0.21, 38.21], [-3.28, 8.31, 37.47], [-4.98, 6.4, 36.46], [-7.62, 0.22, 35.5], [-3.27, 8.32, 34.56], [-4.97, 6.42, 33.64], [-7.62, 0.22, 32.69], [-3.27, 8.32, 31.74], [-4.96, 6.42, 30.79], [-7.63, 0.22, 29.88], [-3.27, 8.32, 28.99], [-4.92, 6.39, 27.94], [-7.64, 0.23, 27.02], [-3.33, 8.37, 26.33], [-6.06, 2.24, 25.13]], "largest_force_eV_per_A": 0.033}, "notes_on_the_results": {"warnings": ["The Fermi level has reached r²SCAN's own conduction band, whose carriers hold it back, so the barriers are less sure. The edges are read just behind the relaxed atoms.", "A negative barrier's size isn't reliable, since the edges were corrected after the charge had settled, and the k-mesh misses the band's extremum. It means that there is little or no barrier, and that the other is about the gap.", "The joined cell has rearranged, moving an atom of O in InGaZnO₄ by 1.6 Å, and another search could end elsewhere.", "The crystals have begun to react or mix, and the values include that. These atoms have lost at least half of their shortest bonds to their own crystal, and are bonded to the other: 1 O of InGaZnO₄ (from In to Ti)."]}, "run_times": ["structure search with the learned potential PET-MAD and D3 (250 atoms): 939 s on 16 vCPUs (AMD EPYC).", "r²SCAN+rVV10 potentials and edges of a bulk crystal in our DFT code (7 atoms): 7 s on 16 vCPUs (AMD EPYC).", "HSE06 band edges of a bulk crystal in our DFT code (7 atoms): 10 s on 16 vCPUs (AMD EPYC).", "r²SCAN+rVV10 relaxation of a slab in our DFT code, 7 runs (96 to 250 atoms): 41 to 1,434 s each on 16 vCPUs (AMD EPYC).", "r²SCAN+rVV10 single point of a slab in our DFT code, 3 runs (250 atoms): 481 to 613 s each on 60 vCPUs (Intel Xeon).", "r²SCAN+rVV10 single point of a slab in our DFT code, 4 runs (96 to 154 atoms): 57 to 435 s each on 16 vCPUs (AMD EPYC, Intel Xeon)."]}